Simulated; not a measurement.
{"formula": "ScVN2", "space_group": "P6_3/mmc", "property": "effective masses", "method": {"name": "r²SCAN without spin–orbit coupling or phonons, as the bare bands' conductivity masses, averaged over each edge's carriers at 300 K", "program": "The DFT code and BoltzTraP2 26.3.1", "known_error": "Our tests don't cover masses that fail their checks, or that are from a gap under 0.1 eV."}, "notes": ["Carrier masses, by BoltzTraP2 on the DFT code's bands in r²SCAN without spin–orbit coupling, whose gap is 0.05 eV. They are averaged over the carriers in all of a band edge's valleys at 300 K, with one relaxation time. The figures in these notes are only a guide, and aren't given as values."], "caution": "Some of these results are doubtful; see the notes after them.", "structure": {"cell": {"a": 2.96, "c": 10.203}, "sites": [["Sc", "2a", 0, 0, 0], ["V", "2c", "1/3", "2/3", 0.25], ["N", "4f", "1/3", "2/3", 0.6305]], "relaxed_in": "r²SCAN", "starting_structure": "a guess, made by putting other elements into another crystal's structure, and relaxing or resizing it with learned potentials"}, "values": {"electron_mass_mₑ": null, "hole_mass_mₑ": null}, "ground_state": {"method": "r²SCAN", "program": "dft", "energy_above_hull_meV_per_atom": 70, "magnetic_order": "none"}, "notes_on_the_results": {"notes": ["Electrons, whose edge lies at Γ: 0.92 mₑ in the ab plane and 0.87 along c, with a harmonic mean of 0.90. Their density-of-states mass, with all bands and valleys, is 1.26 mₑ. Two bands meet at the edge, to within 5 meV.", "Holes, whose edge lies at Γ: 0.052 mₑ in the ab plane and 2.30 along c, with a harmonic mean of 0.078. Their density-of-states mass, with all bands and valleys, is 0.15 mₑ. At the edge's own wavevector, the next band lies 0.89 eV lower. Among the states within 0.1 eV of the edge, that vertical distance falls to about 0.27 eV.", "With a gap under 0.1 eV the masses are unsure, since a slight error in the levels could close it, or change a light mass greatly.", "The remaining notes are on the crystal's structure and ground state.", "In r²SCAN, a gap as narrow as this crystal's is often half the real one, or less."]}, "run_times": {"this_property": ["r²SCAN single point with band energies, 6 runs (8 atoms, 676 k-points): from 6 s (bands at 72 k-points) to 12 s (bands at 320 k-points) on 4 vCPUs (AMD EPYC), summing to 53 s.", "BoltzTraP2, band interpolation and Boltzmann transport (8 atoms, 6 bands, 290 irreducible k-points): 31 s on 4 vCPUs (AMD EPYC).", "Together these used 5.6 vCPU-minutes."]}}